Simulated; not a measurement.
{"series": "added X (16.8 per nm², or 3/2 for each (1×1) cell of the unreconstructed face), on bare TiN(100)", "what_changes": "the halogen X", "about": "These values are gathered from the members' own records, and the series may have further members that aren't given here. A pair of members is compared in the methods that have both. The methods disagree on it if two put it in opposite orders, each by more than any stated margin, and it's otherwise too close to tell if one is within that margin. Signs are counted likewise. A percentage is null where the mean size is within the margin. Agreement between methods doesn't show that they're right.", "quantities": [{"quantity": "the mean energy of 1/2 X₂(g) → X(surface), in eV", "methods_and_checks": ["r²SCAN+rVV10, on the lowest structures that a search on learned potentials and DFT's relaxations found. A mean or a change counts from the starting surface. RPBE and rev-vdW-DF2 are single points on the r²SCAN+rVV10 structures and lattice, and of those only rev-vdW-DF2 has dispersion. The cell keeps the untreated lattice, so a modified layer can be strained. Energies have no zero-point, thermal or spin–orbit terms, and none is a barrier. These values haven't been checked against measurements."], "members": [{"member": "F", "note": "Back bonds broken in the cell: 16. Added atoms that lie beneath a neighbour: 8. Atoms other than H, N, O, S and halogens that lie over 1.2 Å from the starting places that they best match: 8 Ti (up to 4.2 Å; 8 lifted by over 1.5 Å, and at most 4.2). With so many moved, another matching of the atoms could give far fewer broken and new bonds. The added atoms have parted a group of 32 of its own atoms from the rest, so which atom came from where is unsure. Its own record lists a doubt.", "r²SCAN+rVV10": -4.02, "RPBE": -3.58, "rev-vdW-DF2": -3.68}, {"member": "Cl", "note": "Back bonds broken in the cell: 10. Added atoms that lie beneath a neighbour: 4. Atoms other than H, N, O, S and halogens that lie over 1.2 Å from the starting places that they best match: 2 Ti (up to 5.4 Å; 2 lifted by over 1.5 Å, and at most 4.5). Its own record lists a doubt.", "r²SCAN+rVV10": -1.77, "RPBE": -1.26, "rev-vdW-DF2": -1.53}, {"member": "Br", "note": "Back bonds broken in the cell: 10. Added atoms that lie beneath a neighbour: 6. Atoms other than H, N, O, S and halogens that lie over 1.2 Å from the starting places that they best match: 2 Ti (up to 6.9 Å; 2 lifted by over 1.5 Å, and at most 6.4). Its own record lists a doubt.", "r²SCAN+rVV10": -1.34, "RPBE": -0.8, "rev-vdW-DF2": -1.1}], "agreement": {"margin": 0.03, "all methods": {"on_each_member's_sign": {"agree": 3, "disagree": 0}, "on_each_pair's_order": {"agree": 3, "disagree": 0}}, "RPBE against r²SCAN+rVV10": {"on_each_member's_sign": {"agree": 3, "disagree": 0}, "on_each_pair's_order": {"agree": 3, "disagree": 0}, "mean_difference": 0.497, "mean_absolute_difference_as_percent_of_the_mean_size": 20.9, "mean_absolute_difference_in_changes_between_members_as_percent_of_their_mean_size": 3.7}, "rev-vdW-DF2 against r²SCAN+rVV10": {"on_each_member's_sign": {"agree": 3, "disagree": 0}, "on_each_pair's_order": {"agree": 3, "disagree": 0}, "mean_difference": 0.273, "mean_absolute_difference_as_percent_of_the_mean_size": 11.5, "mean_absolute_difference_in_changes_between_members_as_percent_of_their_mean_size": 3.7}}}, {"quantity": "the change of the work function, in eV", "methods_and_checks": ["r²SCAN+rVV10, on the lowest structures that a search on learned potentials and DFT's relaxations found. A mean or a change counts from the starting surface. RPBE and rev-vdW-DF2 are single points on the r²SCAN+rVV10 structures and lattice, and of those only rev-vdW-DF2 has dispersion. The cell keeps the untreated lattice, so a modified layer can be strained. Energies have no zero-point, thermal or spin–orbit terms, and none is a barrier. These values haven't been checked against measurements. A rebuilt layer's shift of levels depends on the structure that its search ended in, which all the methods share. In 76 such layers a second search moved it by a mean 22% (0.24 eV) in r²SCAN+rVV10, and by up to 2 eV, with a change of sign. It moved 78 plain overlayers' shifts by a mean 4%, and seven of those by 0.05 to 0.5 eV."], "members": [{"member": "F", "note": "Its own record lists a doubt.", "r²SCAN+rVV10": 2.96, "RPBE": 2.91, "rev-vdW-DF2": 2.76}, {"member": "Cl", "note": "Its own record lists a doubt.", "r²SCAN+rVV10": 3.45, "RPBE": 3.37, "rev-vdW-DF2": 3.08}, {"member": "Br", "note": "Its own record lists a doubt.", "r²SCAN+rVV10": 2.67, "RPBE": 2.63, "rev-vdW-DF2": 2.33}], "agreement": {"margin": 0.03, "all methods": {"on_each_member's_sign": {"agree": 3, "disagree": 0}, "on_each_pair's_order": {"agree": 3, "disagree": 0}}, "RPBE against r²SCAN+rVV10": {"on_each_member's_sign": {"agree": 3, "disagree": 0}, "on_each_pair's_order": {"agree": 3, "disagree": 0}, "mean_difference": -0.0567, "mean_absolute_difference_as_percent_of_the_mean_size": 1.9, "mean_absolute_difference_in_changes_between_members_as_percent_of_their_mean_size": 5.1}, "rev-vdW-DF2 against r²SCAN+rVV10": {"on_each_member's_sign": {"agree": 3, "disagree": 0}, "on_each_pair's_order": {"agree": 3, "disagree": 0}, "mean_difference": -0.303, "mean_absolute_difference_as_percent_of_the_mean_size": 10.0, "mean_absolute_difference_in_changes_between_members_as_percent_of_their_mean_size": 21.8}}}, {"quantity": "the energy to take off TiX₄(g), in eV", "methods_and_checks": ["r²SCAN+rVV10. Each value is one local removal from the lowest structure that a search found, with ligands from within 5 Å. What stays behind was only relaxed, so a value is an upper bound, and can jump by several eV between members with the atom that was within reach and how well its hole heals. All the methods share those structures, so their agreement doesn't make such a jump a trend in etching. None has been checked against a measurement. RPBE and rev-vdW-DF2 are single points on the r²SCAN+rVV10 structures and lattice, and of those only rev-vdW-DF2 has dispersion. The cell keeps the untreated lattice, so a modified layer can be strained. Energies have no zero-point, thermal or spin–orbit terms, and none is a barrier."], "members": [{"member": "F", "note": "Bonds cut: 4 Ti–F and 5 Ti–N. It had 1 of its 4 ligands, and took 3 from other atoms. Its own record lists a doubt.", "r²SCAN+rVV10": 5.21, "RPBE": 2.73, "rev-vdW-DF2": 4.48}, {"member": "Cl", "note": "Bonds cut: 2 Ti–Cl. It had 4 of its 4 ligands already. Its own record lists a doubt.", "r²SCAN+rVV10": 0.53, "RPBE": -1.48, "rev-vdW-DF2": 0.38}, {"member": "Br", "note": "Bonds cut: 2 Ti–Br. It had 4 of its 4 ligands already. Its own record lists a doubt.", "r²SCAN+rVV10": 0.73, "RPBE": -0.79, "rev-vdW-DF2": 0.57}], "agreement": {"margin": 0.03, "all methods": {"on_each_member's_sign": {"agree": 1, "disagree": 2}, "on_each_pair's_order": {"agree": 3, "disagree": 0}}, "RPBE against r²SCAN+rVV10": {"on_each_member's_sign": {"agree": 1, "disagree": 2}, "on_each_pair's_order": {"agree": 3, "disagree": 0}, "mean_difference": -2.0, "mean_absolute_difference_as_percent_of_the_mean_size": 92.9, "mean_absolute_difference_in_changes_between_members_as_percent_of_their_mean_size": 20.5}, "rev-vdW-DF2 against r²SCAN+rVV10": {"on_each_member's_sign": {"agree": 3, "disagree": 0}, "on_each_pair's_order": {"agree": 3, "disagree": 0}, "mean_difference": -0.347, "mean_absolute_difference_as_percent_of_the_mean_size": 16.1, "mean_absolute_difference_in_changes_between_members_as_percent_of_their_mean_size": 12.4}}}, {"quantity": "the energy to take off TiX₃(g), in eV", "methods_and_checks": ["r²SCAN+rVV10. Each value is one local removal from the lowest structure that a search found, with ligands from within 5 Å. What stays behind was only relaxed, so a value is an upper bound, and can jump by several eV between members with the atom that was within reach and how well its hole heals. All the methods share those structures, so their agreement doesn't make such a jump a trend in etching. None has been checked against a measurement. RPBE and rev-vdW-DF2 are single points on the r²SCAN+rVV10 structures and lattice, and of those only rev-vdW-DF2 has dispersion. The cell keeps the untreated lattice, so a modified layer can be strained. Energies have no zero-point, thermal or spin–orbit terms, and none is a barrier."], "members": [{"member": "Cl", "note": "Bonds cut: 2 Ti–Cl. It had 3 of its 3 ligands already. Its own record lists a doubt.", "r²SCAN+rVV10": 1.86, "RPBE": 0.45, "rev-vdW-DF2": 1.95}, {"member": "Br", "note": "Bonds cut: 2 Ti–Br. It had 3 of its 3 ligands already. Its own record lists a doubt.", "r²SCAN+rVV10": 1.87, "RPBE": 0.61, "rev-vdW-DF2": 1.94}], "agreement": {"margin": 0.03, "all methods": {"on_each_member's_sign": {"agree": 2, "disagree": 0}, "on_each_pair's_order": {"agree": 0, "disagree": 0, "too_close_to_tell": 1}}, "RPBE against r²SCAN+rVV10": {"on_each_member's_sign": {"agree": 2, "disagree": 0}, "on_each_pair's_order": {"agree": 0, "disagree": 0, "too_close_to_tell": 1}, "mean_difference": -1.34, "mean_absolute_difference_as_percent_of_the_mean_size": 71.6, "mean_absolute_difference_in_changes_between_members_as_percent_of_their_mean_size": null}, "rev-vdW-DF2 against r²SCAN+rVV10": {"on_each_member's_sign": {"agree": 2, "disagree": 0}, "on_each_pair's_order": {"agree": 0, "disagree": 0, "too_close_to_tell": 1}, "mean_difference": 0.08, "mean_absolute_difference_as_percent_of_the_mean_size": 4.3, "mean_absolute_difference_in_changes_between_members_as_percent_of_their_mean_size": null}}}]}